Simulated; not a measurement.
{"material": "I4₁/a SrMoO₄(001) on I4/mmm Sr₃Ti₂O₇(001)", "family": "junctions of semiconductors and insulators", "design": {"substrate": "Sr3Ti2O7", "film": "SrMoO4", "fit": 1}, "method": "One abrupt interface between two stoichiometric slabs in vacuum, at 0 K, with the film strained to the substrate. Indices are on the axes of each space group's standard setting. Each crystal was relaxed beforehand in r²SCAN+rVV10 in VASP. The learned potential PET-MAD ranked its faces and endings, and with D3 chose the arrangement, and but for magnetic metals and some other magnets set the film's thinning and inner displacements and each slab's far face, which DFT holds as they are. r²SCAN+rVV10 in our DFT code (PAW, 480 eV, dipole correction) relaxed up to 6 Å on each side of the interface, and the same atoms of each slab alone, for up to three pairs of endings. The values are those of the pair with the highest work of separation less the cost of its two cuts, which is the potential's less what the bare slabs gain in DFT. Band edges are those of the unstrained bulk crystals in HSE06, plus any spin–orbit shift from r²SCAN in VASP, lined up by the atoms' potentials in each slab's middle, and followed to the interface along any field there.", "check_against_measurements": {"summary": "The valence offsets were compared with published measurements on 103 pairs, whatever face was measured, and the conduction offsets on 40, many of them derived from measured gaps. They were 0.91 and 0.93 eV off (root mean square). Half of the valence offsets were within 0.38 eV, but 19 missed by over 1 eV, and the worst by 3.9 eV. Sorted afterwards, those with a face that is said to be made neutral by a partly filled plane, or with a warning of a field, did no better than predicting no change, and those with a gap of over 6 eV were about 1.2 eV off. The work and the dipole are unchecked. About a fifth of the library was added after this comparison: most of its magnets, ordered alloys and semimetals, every crystal of over 24 atoms, and those with Pr, Nd or a noble gas.", "properties": {"valence offset": {"bar": "missed, with a mean error in a change of 0.92 eV, against a bar of 0.35 and 1.76 for predicting no change", "least_change_taken_as_resolved": "0.95 eV"}, "conduction offset": {"bar": "missed, with a mean error in a change of 0.70 eV, against a bar of 0.35 and 1.42 for predicting no change", "least_change_taken_as_resolved": "0.95 eV"}}}, "known_limit": "Our DFT code often warns that a k-mesh, which is shifted off Γ, lacks the crystal's symmetry. For 107 bulk crystals with that warning, the HSE06 gaps were within 0.1 eV of VASP's. Its effect on the slabs is untested.", "warnings": ["Nothing tests how far the two crystals would react in time, or whether this interface could be grown. Other faces, endings or oxygen contents can give very different values."], "substrate": {"formula": "Sr3Ti2O7", "space_group": "I4/mmm", "lattice_lengths_A": [3.896, 3.896, 20.329], "face": "(001)", "cells_in_the_ending": 1, "outer_planes_before_relaxing": "SrO, TiO₂ at 2.0 Å", "on_the_relaxed_bare_face": "each element's outermost atom lies at a depth of 0.0 Å for O, 0.2 Å for Sr and 1.9 Å for Ti", "hse06_gap_eV": 3.45, "r2scan_rvv10_gap_without_spin_orbit_coupling_eV": 2.35, "spin_orbit_coupling_included": true, "bare_ionisation_energy_eV": 4.77, "bare_electron_affinity_eV": 1.31}, "film": {"formula": "SrMoO4", "space_group": "I4_1/a", "lattice_lengths_A": [5.392, 5.392, 11.893], "face": "(001)", "cells_in_the_ending": 1, "outer_planes_before_relaxing": "O₂, SrMo at 1.0 Å, O₂ at 2.0 Å, O₂ at 3.0 Å", "on_the_relaxed_bare_face": "each element's outermost atom lies at a depth of 0.0 Å for O, 1.0 Å for Sr and 1.0 Å for Mo", "note": "The lattice lengths are the unstrained crystal's, and the bare levels the strained film's.", "hse06_gap_eV": 5.18, "r2scan_rvv10_gap_without_spin_orbit_coupling_eV": 4.1, "spin_orbit_coupling_included": true, "bare_ionisation_energy_eV": 8.22, "bare_electron_affinity_eV": 3.04}, "fit": "1 cell of SrMoO₄(001) on 2 of Sr₃Ti₂O₇(001), with [010] along [1-10], in 30.4 Å² and 90 atoms; the film is strained by +2.2% and +2.2% in the plane and −2.0% along its normal", "values": {"valence_offset_eV": -2.08, "conduction_offset_eV": -0.35, "work_of_separation_J_per_m2": 0.84, "shortest_distance_across_A": 2.48, "interface_dipole_eV": 1.37, "alignment": "staggered (type II), with the lower conduction edge in SrMoO₄ and the higher valence edge in Sr₃Ti₂O₇"}, "standard_errors": {}, "definitions": {"valence_offset_eV": "The film's valence edge less the substrate's.", "conduction_offset_eV": "The film's conduction edge less the substrate's.", "work_of_separation_J_per_m2": "The energy to part the interface into two relaxed slabs, with the film still strained.", "shortest_distance_across_A": "The shortest distance between an atom of the substrate and one of the film.", "interface_dipole_eV": "How far joining raises the film's levels against the substrate's, from where a common vacuum level puts them."}, "search": ["the learned potential PET-MAD, with D3's dispersion, relaxed 32 placings, and has a work of separation of 0.93 J/m² for this one", "Sr₃Ti₂O₇ ends, before relaxing and in one cell of its face, in SrO, TiO₂ at 2.0 Å", "SrMoO₄ ends, before relaxing and in one cell of its face, in O₂, SrMo at 1.0 Å, O₂ at 2.0 Å, O₂ at 3.0 Å"], "other_endings": [], "bonding": "shortest distance across 2.48 Å (O–Sr, the film's atom first); contacts within 1.17 times their covalent radii and 0.7 Å of both atoms' shortest: O–Sr 6.6 per nm² at 2.48–2.54 Å, Sr–O 3.3 per nm² at 2.70 Å", "structure": {"cell_A": [[3.896, 3.896, 0.0], [-3.896, 3.896, 0.0], [0.0, 0.0, 53.76]], "symbols": "O Sr Ti O O Sr O O O Ti Sr O O Sr Ti O O Sr O O O Ti Sr O O Sr Ti O O Sr O O O Ti Sr O O Sr Ti O O Sr O O O Ti Sr O O O Sr Mo O O O O Sr Mo O O O O Sr Mo O O O O Sr Mo O O O O Sr Mo O O O O Sr Mo O O O O Sr Mo O O", "substrate_atoms": 48, "positions_from_the_learned_potential_A": [[3.89, 3.89, 7.21], [-1.94, 5.85, 7.41], [-3.89, 3.9, 9.12], [-0.0, 5.84, 9.16], [1.95, 3.89, 9.16], [-1.94, 5.85, 11.14], [3.89, 3.89, 11.13], [0.0, 1.95, 13.07], [-1.95, 3.9, 13.07], [0.0, 0.0, 13.1], [1.95, 1.95, 14.87], [0.0, 0.0, 15.06], [1.95, 1.95, 17.34], [0.0, 0.0, 17.53], [1.95, 1.95, 19.3], [1.95, 3.9, 19.33], [-0.0, 5.84, 19.33], [-0.01, 7.78, 21.27], [1.97, 2.0, 21.26], [-1.96, 3.91, 23.11], [0.01, 1.94, 23.17], [-1.97, 5.8, 23.27], [0.0, 7.74, 24.98], [-2.02, 5.72, 25.25], [-0.0, 3.89, 7.21], [-1.94, 1.95, 7.41], [0.01, 3.9, 9.12], [-0.0, 1.95, 9.16], [-1.95, 3.89, 9.16], [-1.94, 1.95, 11.14], [-0.0, 3.89, 11.13], [0.0, 5.84, 13.07], [1.95, 3.9, 13.07], [0.0, 3.9, 13.1], [1.95, 5.84, 14.87], [0.0, 3.9, 15.06], [1.95, 5.84, 17.34], [0.0, 3.9, 17.53], [1.95, 5.84, 19.3], [-1.95, 3.9, 19.33], [-0.0, 1.95, 19.33], [0.0, 3.89, 21.27], [1.93, 5.81, 21.25], [1.95, 3.89, 23.31], [-0.01, 5.82, 23.25], [1.95, 5.83, 23.28], [-0.01, 3.86, 24.99], [-1.88, 2.15, 25.11], [-2.27, 3.65, 46.55], [2.09, 2.62, 46.55], [1.86, 5.09, 45.57], [-2.04, 5.09, 45.57], [0.32, 1.5, 44.66], [-0.51, 4.78, 44.66], [-2.52, 2.8, 43.67], [2.34, 3.47, 43.67], [-0.09, 3.14, 42.72], [-0.09, 7.03, 42.72], [0.26, 0.68, 41.74], [-0.44, 5.59, 41.74], [1.52, 3.63, 40.77], [-1.7, 2.64, 40.77], [-2.04, 5.08, 39.79], [1.86, 5.08, 39.8], [0.41, 5.43, 38.82], [-0.59, 0.85, 38.82], [1.36, 2.8, 37.85], [-1.54, 3.48, 37.85], [-0.09, 7.03, 36.88], [-0.09, 3.14, 36.88], [0.25, 4.59, 35.91], [-0.43, 1.68, 35.9], [-2.38, 3.63, 34.94], [2.2, 2.64, 34.94], [1.86, 5.08, 33.96], [-2.04, 5.08, 33.97], [0.41, 1.53, 32.99], [-0.59, 4.75, 32.99], [-2.53, 2.77, 31.95], [2.38, 3.48, 32.01], [-0.11, 3.14, 31.1], [-0.09, 7.04, 31.01], [0.29, 0.73, 30.07], [-0.38, 5.58, 30.01], [1.6, 3.58, 29.27], [-1.66, 2.69, 28.91], [-2.01, 5.15, 28.11], [1.89, 4.98, 28.22], [0.42, 4.99, 27.24], [-0.56, 0.61, 27.31]], "relaxed_positions_A": [[3.89, 3.89, 7.21], [-1.94, 5.85, 7.41], [-3.89, 3.9, 9.12], [-0.0, 5.84, 9.16], [1.95, 3.89, 9.16], [-1.94, 5.85, 11.14], [3.89, 3.89, 11.13], [0.0, 1.95, 13.07], [-1.95, 3.9, 13.07], [0.0, 0.0, 13.1], [1.95, 1.95, 14.87], [0.0, 0.0, 15.06], [1.95, 1.95, 17.34], [0.0, 0.0, 17.53], [1.95, 1.95, 19.3], [1.95, 3.9, 19.33], [0.0, 5.84, 19.33], [-0.01, 7.78, 21.26], [1.97, 1.99, 21.29], [-1.95, 3.9, 23.14], [0.01, 1.93, 23.19], [-1.96, 5.8, 23.25], [0.01, 7.73, 24.98], [-2.02, 5.71, 25.32], [-0.0, 3.89, 7.21], [-1.94, 1.95, 7.41], [0.01, 3.9, 9.12], [-0.0, 1.95, 9.16], [-1.95, 3.89, 9.16], [-1.94, 1.95, 11.14], [-0.0, 3.89, 11.13], [0.0, 5.84, 13.07], [1.95, 3.9, 13.07], [0.0, 3.9, 13.1], [1.95, 5.84, 14.87], [0.0, 3.9, 15.06], [1.95, 5.84, 17.34], [0.0, 3.9, 17.53], [1.95, 5.84, 19.3], [-1.95, 3.9, 19.33], [0.0, 1.95, 19.33], [0.0, 3.89, 21.27], [1.93, 5.81, 21.27], [1.95, 3.88, 23.32], [-0.01, 5.81, 23.27], [1.95, 5.82, 23.28], [-0.01, 3.85, 24.98], [-1.88, 2.12, 25.13], [-2.29, 3.68, 46.48], [2.07, 2.66, 46.48], [1.83, 5.12, 45.51], [-2.06, 5.12, 45.5], [0.3, 1.53, 44.6], [-0.53, 4.81, 44.6], [-2.54, 2.84, 43.61], [2.31, 3.5, 43.61], [-0.11, 3.17, 42.66], [-0.11, 7.07, 42.65], [0.24, 0.72, 41.68], [-0.46, 5.62, 41.68], [1.5, 3.66, 40.71], [-1.72, 2.67, 40.7], [-2.06, 5.12, 39.73], [1.84, 5.12, 39.73], [0.38, 5.46, 38.76], [-0.61, 0.88, 38.76], [1.34, 2.83, 37.79], [-1.56, 3.51, 37.79], [-0.11, 7.07, 36.82], [-0.11, 3.17, 36.81], [0.23, 4.62, 35.84], [-0.45, 1.72, 35.84], [-2.4, 3.66, 34.88], [2.18, 2.67, 34.88], [1.84, 5.12, 33.9], [-2.06, 5.12, 33.9], [0.38, 1.56, 32.93], [-0.61, 4.78, 32.93], [-2.56, 2.81, 31.92], [2.36, 3.51, 31.98], [-0.14, 3.18, 31.0], [-0.11, 7.08, 30.96], [0.29, 0.76, 30.04], [-0.39, 5.63, 29.97], [1.63, 3.63, 29.29], [-1.65, 2.73, 28.85], [-2.0, 5.22, 27.97], [1.9, 5.0, 28.18], [0.42, 4.96, 27.22], [-0.55, 0.58, 27.3]], "largest_force_eV_per_A": 0.038}, "run_times": ["structure search with the learned potential PET-MAD and D3 (90 atoms): 201 s on 16 vCPUs (AMD EPYC).", "r²SCAN+rVV10 potentials and edges of a bulk crystal in our DFT code, 2 runs (12 atoms): 9 to 10 s each on 16 vCPUs (AMD EPYC, Intel Xeon).", "HSE06 band edges of a bulk crystal in our DFT code, 2 runs (12 atoms): 11 to 14 s each on 16 vCPUs (AMD EPYC).", "r²SCAN+rVV10 relaxation of a slab in our DFT code, 3 runs (42 to 90 atoms): 25 to 456 s each on 16 vCPUs (AMD EPYC, Intel Xeon).", "r²SCAN+rVV10 single point of a slab in our DFT code, 3 runs (42 to 90 atoms): 22 to 131 s each on 16 vCPUs (AMD EPYC, Intel Xeon)."]}